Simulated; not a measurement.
{"material": "perovskite CaTiO₃ with 4 Nd for Ca and 4 Al for Ti in 8 formula units, with its cations in a quasi-random order, stress-free", "wanted": "its energy against competing phases", "series": ["perovskite CaTiO₃ with 4 M for Ca and 4 Al for Ti in 8 formula units, with its cations in a quasi-random order, stress-free: M changes", "perovskite ATiO₃ with 4 Nd for A and 4 Al for Ti in 8 formula units, with its cations in a quasi-random order, stress-free: A changes", "perovskite CaTiO₃ with n times 1 Nd for Ca and 1 Al for Ti, with its cations in a quasi-random order, stress-free: the share changes"], "method": "Plane-wave PAW DFT in VASP 6.6.1 (a patched build, r10), at 0 K and without spin, in a neutral periodic cell, Ca₄Nd₄Ti₄Al₄O₂₄. It has a cutoff of 600 eV, mostly the GW potentials, a correction for Pulay stress, and 8 k-points, moved a quarter of a step off Γ. The 4f shell of Nd is held in the core. Its cations' order is the one in that cell whose pair correlations are nearest to a random alloy's. The learned potential PET-MAD searched for distortions from 34 shaken starts, and PBEsol relaxed its lowest 3 minima and went on from the lowest. As the cell repeats, its added Nd and Al atoms form an endless network of sites under 4 Å apart. Each functional relaxed the atoms and the lattice itself, and went on downhill wherever a vibration at Γ was unstable, alone or with a strain, whose stiffness was taken from the learned potential. So only distortions with this cell's period were tried. Each other phase has its own search and relaxations, in a cell and on a k-mesh of its own. HSE06's energies are for the r²SCAN+rVV10 structures, as PBEsol's on a fine k-mesh plus the hybrid's change from it on a coarse one.", "definitions": "A formula unit is that of the undoped host, CaTiO₃, with its share of any added or missing atoms. Energies have no zero-point or thermal part, and no surfaces. A cell's framework is the bonds of the cations on Ti's sites, up to 1.3 times each one's mean length. The cell counts as its phase while it keeps most of the ideal framework's bonds, gains few others, and keeps roughly its shape, so it may be tilted, distorted, or rebuilt around a dopant. Coordinations are Hoppe's effective ones. Other compounds of these elements, which weren't tried, may lie lower.", "known_errors": ["These energies have no check against measurements for such oxides.", "In four cases, finer k-meshes moved these energies by up to 1.5 meV per formula unit (6% of that difference), and HSE06's by up to 4 meV (1% of that one).", "A doped cell is one arrangement, and not an average over them. So the arrangement, and the cell's shape, can decide the sign of a change, and of a trend with the share.", "The learned potential slightly favours polar forms. Of the first 135 cells that were searched again from another seed, two ended lower, by 1 and 4 meV per formula unit. "], "a_formula_unit_could_split_into": {"perovskite CaTiO₃": 0.5, "perovskite NdAlO₃": 0.5}, "its energy over the compounds into which it could split, in meV per formula unit": {"r²SCAN+rVV10": 75.5, "PBEsol": 58.5, "LDA": 66.9, "methods_agree_on_the_sign": "yes"}, "each_phase_in_r²SCAN+rVV10": {"perovskite": {"space_group": "P1", "a_b_c_A": [3.794, 3.788, 3.773], "volume_per_formula_unit_A3": 54.22, "mean_bond_A_and_coordination": {"Ca": [2.516, 8.5], "Nd": [2.538, 9.2], "Ti": [1.939, 5.9], "Al": [1.907, 6.0]}, "framework's_bonds": {"ideal": 48, "lost": 0, "new": 0}, "largest_shift_from_an_ideal_site_A": 0.52, "HSE06_gap_eV": 4.11}, "perovskite CaTiO₃": {"space_group": "Pnma", "a_b_c_A": [3.813, 3.813, 3.802], "volume_per_formula_unit_A3": 55.25, "mean_bond_A_and_coordination": {"Ca": [2.462, 7.7], "Ti": [1.953, 6.0]}, "framework's_bonds": {"ideal": 24, "lost": 0, "new": 0}, "largest_shift_from_an_ideal_site_A": 0.44, "HSE06_gap_eV": 3.97}, "perovskite NdAlO₃": {"space_group": "R-3c", "a_b_c_A": [3.747, 3.747, 3.746], "volume_per_formula_unit_A3": 52.6, "mean_bond_A_and_coordination": {"Nd": [2.577, 10.2], "Al": [1.89, 6.0]}, "framework's_bonds": {"ideal": 24, "lost": 0, "new": 0}, "largest_shift_from_an_ideal_site_A": 0.25, "HSE06_gap_eV": 5.61}}, "run_times": ["a search with the learned potential PET-MAD, 3 runs (20 to 40 atoms): 71 to 159 s each on 16 vCPUs (AMD EPYC).", "PBEsol relaxation in VASP, 4 runs (40 atoms): 168 to 493 s each on 32 vCPUs (AMD EPYC, Intel Xeon).", "PBEsol forces on displaced atoms in VASP, 13 runs (40 atoms): 1,152 to 2,668 s each on 32 vCPUs (AMD EPYC, Intel Xeon).", "r²SCAN+rVV10 relaxation in VASP (40 atoms): 948 s on 32 vCPUs (Intel Xeon).", "PBEsol permittivity and Born charges by perturbation theory in VASP, 2 runs (40 atoms): 933 to 1,401 s each on 32 vCPUs (AMD EPYC, Intel Xeon).", "r²SCAN+rVV10 forces on displaced atoms in VASP, 6 runs (40 atoms): 671 to 1,342 s each on 32 vCPUs (AMD EPYC).", "r²SCAN+rVV10 relaxation under constant forces in VASP, 2 runs (40 atoms): 737 to 1,087 s each on 32 vCPUs (AMD EPYC).", "r²SCAN+rVV10 levels on a fine mesh in VASP (40 atoms): 529 s on 32 vCPUs (AMD EPYC).", "PBEsol relaxation under constant forces in VASP, 2 runs (40 atoms): 253 to 310 s each on 32 vCPUs (AMD EPYC).", "PBEsol levels on a fine mesh in VASP, 2 runs (40 atoms): 286 to 352 s each on 32 vCPUs (AMD EPYC, Intel Xeon).", "LDA relaxation in VASP (40 atoms): 265 s on 32 vCPUs (AMD EPYC).", "LDA forces on displaced atoms in VASP, 5 runs (40 atoms): 135 to 1,007 s each on 32 vCPUs (AMD EPYC, Intel Xeon).", "LDA permittivity and Born charges by perturbation theory in VASP (40 atoms): 1,341 s on 32 vCPUs (Intel Xeon).", "LDA relaxation under constant forces in VASP, 2 runs (40 atoms): 169 to 228 s each on 32 vCPUs (AMD EPYC, Intel Xeon).", "LDA levels on a fine mesh in VASP (40 atoms): 268 s on 32 vCPUs (Intel Xeon).", "HSE06 single point in VASP, 3 runs (20 to 40 atoms): 289 to 701 s each on 32 vCPUs (AMD EPYC).", "dielectric-dependent hybrid single point in VASP (40 atoms): 655 s on 32 vCPUs (AMD EPYC).", "PBEsol relaxation in VASP, 4 runs (20 atoms): 75 to 237 s each on 16 vCPUs (AMD EPYC, Intel Xeon).", "PBEsol forces on displaced atoms in VASP, 4 runs (20 atoms): 328 to 636 s each on 16 vCPUs (AMD EPYC).", "r²SCAN+rVV10 relaxation in VASP, 4 runs (20 atoms): 366 to 1,280 s each on 16 vCPUs (AMD EPYC).", "PBEsol permittivity and Born charges by perturbation theory in VASP, 2 runs (20 atoms): 369 to 872 s each on 16 vCPUs (AMD EPYC).", "r²SCAN+rVV10 forces on displaced atoms in VASP, 9 runs (20 atoms): 351 to 1,066 s each on 16 vCPUs (AMD EPYC, Intel Xeon).", "LDA relaxation in VASP, 3 runs (20 atoms): 141 to 432 s each on 16 vCPUs (AMD EPYC).", "LDA forces on displaced atoms in VASP, 5 runs (20 atoms): 147 to 623 s each on 16 vCPUs (AMD EPYC, Intel Xeon).", "PBEsol levels on a fine mesh in VASP, 2 runs (20 atoms): 79 to 107 s each on 16 vCPUs (AMD EPYC, Intel Xeon)."]}